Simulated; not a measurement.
{"material": "P6/mmm NbAu₂(10-10) on Pmc2₁ AlInN₂(010) [wurtzite (10-10)]", "family": "metals on semiconductors and insulators", "design": {"substrate": "AlInN2", "film": "NbAu2", "fit": 1}, "method": "One abrupt interface between two stoichiometric slabs in vacuum, at 0 K, with the film strained to the substrate. Indices are on the axes of each space group's standard setting. Each crystal was relaxed beforehand in r²SCAN+rVV10 in VASP. The learned potential PET-MAD ranked its faces and endings, and with D3 chose the arrangement, and but for magnetic metals and some other magnets set the film's thinning and inner displacements and each slab's far face, which DFT holds as they are. r²SCAN+rVV10 in our DFT code (PAW, 480 eV, dipole correction) relaxed up to 6 Å on each side of the interface, and the same atoms of each slab alone, for up to three pairs of endings. The values are those of the pair with the highest work of separation less the cost of its two cuts, which is the potential's less what the bare slabs gain in DFT. Band edges are those of the unstrained bulk crystals in HSE06, plus any spin–orbit shift from r²SCAN in VASP, lined up by the atoms' potentials in each slab's middle, and followed to the interface along any field there.", "check_against_measurements": {"summary": "The barriers were compared with published measurements on 249 pairs, whatever face was measured and with a pair's two barriers related by its measured gap, and were 0.45 eV off for electrons and 0.53 for holes (root mean square), with the largest misses on wide gaps. Their differences between two substrates under one metal beat predicting none, though for electrons only narrowly without the gaps of over 5 eV, but those between two metals on one substrate didn't: they were 0.44 eV off against 0.38, though 70% of those measured at 0.2 eV or more had the right sign. The works were compared with those of 62 pairs, mostly from liquid drops on ceramics or glass and then raised by 28% (the median by which the solid metals' calculated surface energies exceed their liquids' measured surface tensions), and were 0.76 J/m² too high on average, most of all on nitrides, SiC and diamond, and their differences were worse than predicting none (1.04 against 0.54 J/m²). The dipole is unchecked. Where two metals' barriers were calculated to differ by 0.65 eV or more, the measured difference was typically a third of that, so a ranking of metals is the calculation's, and may not hold in real contacts. The 25 electron barriers that were calculated at 0.6 eV or less, with 1.5 eV or more for holes, were 0.5 eV too low on average. About a fifth of the library was added after this comparison: most of its magnets, ordered alloys and semimetals, every crystal of over 24 atoms, and those with Pr, Nd or a noble gas. Eleven electron barriers with those metals, seven of them Cr's, were then 0.77 eV off, or 0.43 without Cr on BN, which was 2.2 eV too low. Three more were stopped unfinished.", "properties": {"electron barrier": {"bar": "missed, with an error in a change of substrate of 0.63 eV, against a bar of 0.40 and 1.31 for predicting no change", "least_change_taken_as_resolved": "0.65 eV"}, "hole barrier": {"bar": "missed, with an error in a change of substrate of 0.80 eV, against a bar of 0.40 and 1.71 for predicting no change", "least_change_taken_as_resolved": "0.8 eV"}}, "failed": {"a barrier's change between two metals on one substrate": "an error of 0.44 eV, against a bar of 0.40 and 0.38 for predicting no change", "work of separation": "an error in a change of 1.04 J/m², against a bar of 0.45 and 0.54 for predicting no change"}}, "known_limit": "Against measurements of liquid metals on crystals with a gap, this method's works of separation did worse than predicting no change. They are those of ideal, clean faces, and can be many times the measured ones, above all on diamond, SiC and nitrides.", "warnings": ["Under this face, AlInN₂'s ordered cell has planes with unlike shares of In and Al, where a random alloy's are alike. So its bare levels and the values belong to this ordering and ending, and needn't be the alloy's.", "AlInN₂ is a small ordered cell, which stands for a crystal whose mixed atoms are usually disordered. Its gap and band edges may differ from a random one's by a few tenths of an eV.", "Nothing tests how far the two crystals would react in time, or whether this interface could be grown. Other faces, endings or oxygen contents can give very different values."], "substrate": {"formula": "AlInN2", "space_group": "Pmc2_1", "lattice_lengths_A": [3.288, 5.762, 5.368], "face": "(010)", "cells_in_the_ending": 1, "outer_planes_before_relaxing": "InN, AlN at 1.0 Å, AlN at 2.7 Å", "on_the_relaxed_bare_face": "each element's outermost atom lies at a depth of 0.0 Å for N, 0.1 Å for In and 0.8 Å for Al", "hse06_gap_eV": 2.51, "r2scan_rvv10_gap_without_spin_orbit_coupling_eV": 1.75, "spin_orbit_coupling_included": true, "bare_ionisation_energy_eV": 6.04, "bare_electron_affinity_eV": 3.53}, "film": {"formula": "NbAu2", "space_group": "P6/mmm", "lattice_lengths_A": [4.65, 4.65, 2.733], "face": "(10-10)", "cells_in_the_ending": 1, "outer_planes_before_relaxing": "Nb, Au at 1.3 Å, Au at 2.7 Å", "on_the_relaxed_bare_face": "each element's outermost atom lies at a depth of 0.0 Å for Nb and 0.8 Å for Au", "note": "The lattice lengths are the unstrained crystal's, and the bare levels the strained film's.", "bare_work_function_eV": 4.02}, "fit": "4 cells of NbAu₂(10-10) on 3 of AlInN₂(010), with [1-213] along [001], in 53.0 Å² and 132 atoms; the film is strained by +4.8% and −0.6% in the plane and −1.3% along its normal", "values": {"electron_barrier_eV": 0.31, "hole_barrier_eV": 2.21, "work_of_separation_J_per_m2": 3.61, "shortest_distance_across_A": 1.96, "interface_dipole_eV": 0.18}, "standard_errors": {}, "definitions": {"electron_barrier_eV": "The substrate's conduction edge less the Fermi level.", "hole_barrier_eV": "The Fermi level less the substrate's valence edge.", "work_of_separation_J_per_m2": "The energy to part the interface into two relaxed slabs, with the film still strained.", "shortest_distance_across_A": "The shortest distance between an atom of the substrate and one of the film.", "interface_dipole_eV": "How far joining raises the film's levels against the substrate's, from where a common vacuum level puts them."}, "search": ["the learned potential PET-MAD, with D3's dispersion, relaxed 30 placings of 3 pairs of endings, and has a work of separation of 3.70 J/m² for this one", "AlInN₂ ends, before relaxing and in one cell of its face, in InN, AlN at 1.0 Å, AlN at 2.7 Å", "NbAu₂ ends, before relaxing and in one cell of its face, in Nb, Au at 1.3 Å, Au at 2.7 Å", "AlInN₂'s indices are on its ordered cell's axes, and its (010) is the (10-10) face of its parent wurtzite"], "other_endings": ["in the same DFT with NbAu₂ ending in Au, Nb at 1.3 Å, Au at 2.7 Å, which ranks 1.17 J/m² behind: electron barrier 1.18 eV, hole barrier 1.34 eV, dipole +0.59 eV and work of separation 2.37 J/m², with a bare work function of 5.29 eV for NbAu₂ and Au–N nearest across (its joined cell's furthest atom, of Au, moved 0.72 Å)"], "bonding": "shortest distance across 1.96 Å (Nb–N, the film's atom first); contacts within 1.17 times their covalent radii and 0.7 Å of both atoms' shortest: Nb–N 5.7 per nm² at 1.96–2.09 Å, Au–In 1.9 per nm² at 2.73 Å, Nb–In 3.8 per nm² at 2.86 Å", "structure": {"cell_A": [[0.0, 5.368, 0.0], [-9.864, 0.0, 0.0], [0.0, 0.0, 48.0]], "symbols": "In N Al N N Al N In In N Al N N Al N In In N Al N N Al N In In N Al N N Al N In In N Al N N Al N In In N Al N N Al N In In N Al N N Al N In In N Al N N Al N In In N Al N N Al N In In N Al N N Al N In In N Al N N Al N In In N Al N N Al N In Au Au Nb Au Au Nb Au Au Nb Au Au Nb Au Au Nb Au Au Nb Au Au Nb Au Au Nb Au Au Nb Au Au Nb Au Au Nb Au Au Nb", "substrate_atoms": 96, "positions_from_the_learned_potential_A": [[-6.58, 5.17, 7.48], [-6.58, 3.13, 7.32], [-4.93, 2.66, 8.1], [-4.93, 0.78, 8.34], [-4.93, 3.48, 9.86], [-4.93, 5.35, 10.08], [-6.58, 0.51, 10.9], [-6.58, 2.69, 10.96], [-6.58, 5.36, 12.99], [-6.58, 3.18, 13.07], [-4.93, 2.67, 13.93], [-4.93, 0.8, 14.09], [-4.93, 3.48, 15.63], [-4.93, 5.36, 15.78], [-6.58, 0.5, 16.65], [-6.58, 2.68, 16.72], [-6.58, 5.36, 18.75], [-6.58, 3.18, 18.83], [-4.93, 2.67, 19.7], [-4.93, 0.8, 19.85], [-4.93, 3.48, 21.39], [-4.93, 5.36, 21.54], [-6.58, 0.5, 22.41], [-6.58, 2.68, 22.49], [-6.58, 5.35, 24.48], [-6.56, 3.18, 24.59], [-4.94, 2.63, 25.45], [-4.93, 0.75, 25.6], [-4.94, 3.39, 27.17], [-4.91, 5.28, 27.25], [-6.53, 0.45, 28.22], [-6.6, 2.9, 28.44], [-3.29, 5.17, 7.48], [-3.29, 3.13, 7.32], [-1.64, 2.66, 8.1], [-1.65, 0.78, 8.34], [-1.65, 3.48, 9.86], [-1.64, 5.35, 10.08], [-3.29, 0.51, 10.9], [-3.29, 2.69, 10.96], [-3.29, 5.36, 12.99], [-3.29, 3.18, 13.07], [-1.64, 2.67, 13.93], [-1.64, 0.8, 14.09], [-1.64, 3.48, 15.63], [-1.64, 5.36, 15.78], [-3.29, 0.5, 16.65], [-3.29, 2.68, 16.72], [-3.29, 5.36, 18.75], [-3.29, 3.18, 18.83], [-1.64, 2.67, 19.7], [-1.64, 0.8, 19.85], [-1.64, 3.48, 21.39], [-1.64, 5.36, 21.54], [-3.29, 0.5, 22.41], [-3.29, 2.68, 22.49], [-3.28, 5.35, 24.49], [-3.3, 3.17, 24.58], [-1.64, 2.68, 25.41], [-1.66, 0.81, 25.63], [-1.69, 3.54, 27.05], [-1.71, 0.01, 27.31], [-3.35, 0.34, 28.28], [-3.26, 2.62, 28.32], [-0.0, 5.17, 7.48], [-0.0, 3.13, 7.32], [-8.22, 2.66, 8.1], [-8.22, 0.78, 8.34], [-8.22, 3.48, 9.86], [-8.22, 5.35, 10.08], [-0.0, 0.51, 10.9], [-0.0, 2.69, 10.96], [0.0, 5.36, 12.99], [0.0, 3.18, 13.07], [-8.22, 2.67, 13.93], [-8.22, 0.8, 14.09], [-8.22, 3.48, 15.63], [-8.22, 5.36, 15.78], [0.0, 0.5, 16.65], [0.0, 2.68, 16.72], [0.0, 5.36, 18.75], [0.0, 3.18, 18.83], [-8.22, 2.67, 19.7], [-8.22, 0.8, 19.85], [-8.22, 3.48, 21.39], [-8.22, 5.36, 21.54], [0.0, 0.5, 22.41], [0.0, 2.68, 22.49], [-0.01, 0.01, 24.51], [-9.85, 3.2, 24.58], [-8.21, 2.7, 25.43], [-8.21, 0.83, 25.59], [-8.16, 3.57, 27.1], [-8.18, 0.07, 27.27], [-9.83, 0.5, 28.23], [-0.01, 3.2, 28.28], [-2.88, 3.78, 40.68], [-1.64, 0.42, 39.37], [-1.63, 3.12, 38.11], [-1.65, 0.43, 36.72], [-0.42, 2.44, 35.48], [-0.4, 5.1, 34.12], [-2.93, 3.82, 32.89], [-1.69, 0.44, 31.49], [-1.62, 3.15, 30.62], [-5.35, 5.13, 40.68], [-4.11, 1.77, 39.37], [-4.1, 4.46, 38.11], [-4.12, 1.77, 36.72], [-2.88, 3.78, 35.48], [-2.88, 1.11, 34.14], [-5.35, 5.14, 32.75], [-4.09, 1.9, 31.34], [-3.79, 4.83, 30.1], [-7.81, 1.1, 40.68], [-6.57, 3.11, 39.37], [-6.57, 0.43, 38.11], [-6.59, 3.11, 36.72], [-5.35, 5.12, 35.48], [-5.35, 2.45, 34.07], [-7.77, 1.12, 32.74], [-6.49, 3.13, 31.16], [-6.59, 0.42, 30.16], [-0.42, 2.44, 40.68], [-9.04, 4.45, 39.37], [-9.03, 1.77, 38.11], [-9.05, 4.45, 36.72], [-7.82, 1.1, 35.48], [-7.79, 3.78, 34.08], [-0.37, 2.37, 32.88], [-8.97, 4.25, 31.39], [-9.42, 1.13, 30.02]], "relaxed_positions_A": [[-6.58, 5.17, 7.48], [-6.58, 3.13, 7.32], [-4.93, 2.66, 8.1], [-4.93, 0.78, 8.34], [-4.93, 3.48, 9.86], [-4.93, 5.35, 10.08], [-6.58, 0.51, 10.9], [-6.58, 2.69, 10.96], [-6.58, 5.36, 12.99], [-6.58, 3.18, 13.07], [-4.93, 2.67, 13.93], [-4.93, 0.8, 14.09], [-4.93, 3.48, 15.63], [-4.93, 5.36, 15.78], [-6.58, 0.5, 16.65], [-6.58, 2.68, 16.72], [-6.58, 5.36, 18.75], [-6.58, 3.18, 18.83], [-4.93, 2.67, 19.7], [-4.93, 0.8, 19.85], [-4.93, 3.48, 21.39], [-4.93, 5.36, 21.54], [-6.58, 0.5, 22.41], [-6.58, 2.68, 22.49], [-6.57, 5.36, 24.5], [-6.56, 3.19, 24.59], [-4.94, 2.65, 25.47], [-4.92, 0.77, 25.62], [-4.95, 3.41, 27.18], [-4.92, 5.3, 27.29], [-6.54, 0.49, 28.23], [-6.6, 2.88, 28.46], [-3.29, 5.17, 7.48], [-3.29, 3.13, 7.32], [-1.64, 2.66, 8.1], [-1.65, 0.78, 8.34], [-1.65, 3.48, 9.86], [-1.64, 5.35, 10.08], [-3.29, 0.51, 10.9], [-3.29, 2.69, 10.96], [-3.29, 5.36, 12.99], [-3.29, 3.18, 13.07], [-1.64, 2.67, 13.93], [-1.64, 0.8, 14.09], [-1.64, 3.48, 15.63], [-1.64, 5.36, 15.78], [-3.29, 0.5, 16.65], [-3.29, 2.68, 16.72], [-3.29, 5.36, 18.75], [-3.29, 3.18, 18.83], [-1.64, 2.67, 19.7], [-1.64, 0.8, 19.85], [-1.64, 3.48, 21.39], [-1.64, 5.36, 21.54], [-3.29, 0.5, 22.41], [-3.29, 2.68, 22.49], [-3.27, 5.36, 24.51], [-3.3, 3.18, 24.58], [-1.63, 2.71, 25.42], [-1.65, 0.84, 25.63], [-1.66, 3.58, 27.02], [-1.69, 0.04, 27.33], [-3.34, 0.34, 28.29], [-3.24, 2.61, 28.27], [-0.0, 5.17, 7.48], [-0.0, 3.13, 7.32], [-8.22, 2.66, 8.1], [-8.22, 0.78, 8.34], [-8.22, 3.48, 9.86], [-8.22, 5.35, 10.08], [-0.0, 0.51, 10.9], [-0.0, 2.69, 10.96], [0.0, 5.36, 12.99], [0.0, 3.18, 13.07], [-8.22, 2.67, 13.93], [-8.22, 0.8, 14.09], [-8.22, 3.48, 15.63], [-8.22, 5.36, 15.78], [0.0, 0.5, 16.65], [0.0, 2.68, 16.72], [0.0, 5.36, 18.75], [0.0, 3.18, 18.83], [-8.22, 2.67, 19.7], [-8.22, 0.8, 19.85], [-8.22, 3.48, 21.39], [-8.22, 5.36, 21.54], [0.0, 0.5, 22.41], [0.0, 2.68, 22.49], [-0.01, 0.02, 24.53], [-9.84, 3.21, 24.57], [-8.2, 2.71, 25.46], [-8.21, 0.84, 25.6], [-8.16, 3.57, 27.13], [-8.17, 0.07, 27.28], [-9.81, 0.5, 28.24], [-0.02, 3.29, 28.34], [-2.89, 3.73, 40.71], [-1.65, 0.37, 39.4], [-1.64, 3.06, 38.14], [-1.66, 0.37, 36.74], [-0.43, 2.38, 35.51], [-0.42, 5.06, 34.14], [-2.97, 3.76, 32.92], [-1.67, 0.35, 31.54], [-1.7, 3.04, 30.65], [-5.36, 5.07, 40.71], [-4.12, 1.71, 39.4], [-4.11, 4.4, 38.14], [-4.13, 1.71, 36.74], [-2.89, 3.72, 35.51], [-2.91, 1.05, 34.14], [-5.38, 5.07, 32.77], [-4.16, 1.83, 31.41], [-3.77, 4.78, 30.11], [-7.82, 1.04, 40.71], [-6.58, 3.05, 39.4], [-6.58, 0.38, 38.14], [-6.6, 3.06, 36.74], [-5.36, 5.07, 35.51], [-5.38, 2.39, 34.1], [-7.79, 1.06, 32.76], [-6.58, 3.09, 31.18], [-6.58, 0.38, 30.19], [-0.43, 2.39, 40.71], [-9.05, 4.4, 39.4], [-9.04, 1.72, 38.14], [-9.06, 4.4, 36.74], [-7.83, 1.04, 35.51], [-7.82, 3.73, 34.09], [-0.37, 2.32, 32.91], [-9.04, 4.25, 31.46], [-9.39, 1.17, 30.04]], "largest_force_eV_per_A": 0.063}, "run_times": ["structure search with the learned potential PET-MAD and D3 (132 atoms): 288 s on 16 vCPUs (AMD EPYC).", "r²SCAN+rVV10 potentials and edges of a bulk crystal in our DFT code (8 atoms): 5 s on 16 vCPUs (AMD EPYC).", "HSE06 band edges of a bulk crystal in our DFT code (8 atoms): 9 s on 16 vCPUs (AMD EPYC).", "r²SCAN+rVV10 relaxation of a slab in our DFT code, 5 runs (36 to 132 atoms): 65 to 852 s each on 16 vCPUs (Intel Xeon).", "r²SCAN+rVV10 single point of a slab in our DFT code, 5 runs (36 to 132 atoms): 53 to 733 s each on 16 vCPUs (Intel Xeon)."]}